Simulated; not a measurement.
{"series": "The ideal strength of fcc crystals in shear on (0 0 1) along [1 0 0]", "what_changes": "the crystal", "about": "These values are gathered from the members' own records, and the series may have further members that aren't given here. A pair of members is compared in the methods that have both. The methods disagree on it if two put it in opposite orders, each by more than any stated margin, and it's otherwise too close to tell if one is within that margin. Signs are counted likewise. A percentage is null where the mean size is within the margin. Agreement between methods doesn't show that they're right.", "quantities": [{"quantity": "the peak stress, in GPa", "methods_and_checks": ["The ideal strength is the first peak of the true stress against the engineering strain, along a path that keeps the cell's periodicity and the symmetry that the load leaves. It is an upper bound for a crystal with no defects, and real ones usually fail far below it. Each functional followed its own path in VASP 6.6.1 (a patched build). On the cases calculated so far, the main method missed its check against published measurements, most of them taken from abstracts or at second hand: a crystal's lowest limit in shear differed from the stress at an indenter's first pop-in by 38% (1.9 GPa) at the median of 22 crystals, and was the higher in 12, and the order was right in 83% of the pairs whose measurements differ by over 30%."], "members": [{"member": "fcc Al", "note": "In r²SCAN the path becomes unstable at about 17.0% strain and 5.88 GPa, which is 99% of its highest stress, by a long elastic wave that runs along about (0.6, -0.6, 0.5) in x, y and z and moves the atoms along (-0.6, -0.6, -0.5). Beyond that the crystal would leave this path. It may fail there, or turn into a less symmetric form that carries more, which wasn't followed.", "r2SCAN": 5.92, "PBEsol": 4.62, "RPBE": 4.11}, {"member": "fcc Ni", "PBEsol": 12.2, "r2SCAN": 11.9, "RPBE": 9.73}, {"member": "fcc Cu", "r2SCAN": 7.04, "PBEsol": 7.12, "RPBE": 5.52}, {"member": "fcc Ru", "note": "In r²SCAN the path becomes unstable at about 5.7% strain and 14.5 GPa, which is 38% of its highest stress, by a soft phonon at q = (1, 0, 0). Beyond that the crystal would leave this path. It may fail there, or turn into a less symmetric form that carries more, which wasn't followed.", "r2SCAN": 38.3, "PBEsol": 39.4, "RPBE": 33.8}, {"member": "fcc Rh", "r2SCAN": 18.4, "PBEsol": 20.8, "RPBE": 16.7}, {"member": "fcc Ag", "r2SCAN": 3.11, "PBEsol": 3.67, "RPBE": 2.47}, {"member": "fcc Ir", "note": "In r²SCAN the path becomes unstable at about 11.6% strain and 25.7 GPa, which is 96% of its highest stress, by a soft phonon at q = (0.5, -0.5, 0.5). Beyond that the crystal would leave this path. It may fail there, or turn into a less symmetric form that carries more, which wasn't followed.", "r2SCAN": 26.8, "PBEsol": 28.0, "RPBE": 24.0}, {"member": "fcc Pt", "note": "r²SCAN gives the unstrained Pt moments of up to 0.41 μB, which lower it by 3 meV an atom. It isn't a ferromagnet, so that was taken as the functional's error, and its own atoms were given no moments. The peak in r²SCAN is under 1.5 GPa. The k-mesh can move a metal's stress by a few tenths of a GPa, so it is rough, and may be a ripple that hides a later peak. Pt's strength depends on the smearing. In a test of one shear in PBEsol, raising that from 0.2 to 0.35 eV raised the peak by 14%.", "r2SCAN": 1.45, "PBEsol": 2.5, "RPBE": 1.68}, {"member": "fcc Au", "note": "The peak in r²SCAN, PBEsol and RPBE is under 1.5 GPa. The k-mesh can move a metal's stress by a few tenths of a GPa, so it is rough, and may be a ripple that hides a later peak.", "r2SCAN": 0.95, "PBEsol": 1.38, "RPBE": 0.86}], "agreement": {"margin": 0.2, "all methods": {"on_each_member's_sign": {"agree": 9, "disagree": 0}, "on_each_pair's_order": {"agree": 36, "disagree": 0}}, "PBEsol against r2SCAN": {"on_each_member's_sign": {"agree": 9, "disagree": 0}, "on_each_pair's_order": {"agree": 36, "disagree": 0}, "mean_difference": 0.647, "mean_absolute_difference_as_percent_of_the_mean_size": 7.4, "mean_absolute_difference_in_changes_between_members_as_percent_of_their_mean_size": 7.8}, "RPBE against r2SCAN": {"on_each_member's_sign": {"agree": 9, "disagree": 0}, "on_each_pair's_order": {"agree": 36, "disagree": 0}, "mean_difference": -1.67, "mean_absolute_difference_as_percent_of_the_mean_size": 13.6, "mean_absolute_difference_in_changes_between_members_as_percent_of_their_mean_size": 11.6}}}, {"quantity": "the strain at the peak, in per cent", "methods_and_checks": ["The ideal strength is the first peak of the true stress against the engineering strain, along a path that keeps the cell's periodicity and the symmetry that the load leaves. It is an upper bound for a crystal with no defects, and real ones usually fail far below it. Each functional followed its own path in VASP 6.6.1 (a patched build). On the cases calculated so far, the main method missed its check against published measurements, most of them taken from abstracts or at second hand: a crystal's lowest limit in shear differed from the stress at an indenter's first pop-in by 38% (1.9 GPa) at the median of 22 crystals, and was the higher in 12, and the order was right in 83% of the pairs whose measurements differ by over 30%."], "members": [{"member": "fcc Al", "note": "In r²SCAN the path becomes unstable at about 17.0% strain and 5.88 GPa, which is 99% of its highest stress, by a long elastic wave that runs along about (0.6, -0.6, 0.5) in x, y and z and moves the atoms along (-0.6, -0.6, -0.5). Beyond that the crystal would leave this path. It may fail there, or turn into a less symmetric form that carries more, which wasn't followed.", "r2SCAN": 17.5, "PBEsol": 17.5, "RPBE": 17.5}, {"member": "fcc Ni", "PBEsol": 12.2, "r2SCAN": 12.2, "RPBE": 12.2}, {"member": "fcc Cu", "r2SCAN": 11.2, "PBEsol": 11.2, "RPBE": 11.3}, {"member": "fcc Ru", "note": "In r²SCAN the path becomes unstable at about 5.7% strain and 14.5 GPa, which is 38% of its highest stress, by a soft phonon at q = (1, 0, 0). Beyond that the crystal would leave this path. It may fail there, or turn into a less symmetric form that carries more, which wasn't followed.", "r2SCAN": 21.9, "PBEsol": 21.9, "RPBE": 21.0}, {"member": "fcc Rh", "r2SCAN": 14.0, "PBEsol": 14.0, "RPBE": 14.0}, {"member": "fcc Ag", "r2SCAN": 10.5, "PBEsol": 10.5, "RPBE": 10.5}, {"member": "fcc Ir", "note": "In r²SCAN the path becomes unstable at about 11.6% strain and 25.7 GPa, which is 96% of its highest stress, by a soft phonon at q = (0.5, -0.5, 0.5). Beyond that the crystal would leave this path. It may fail there, or turn into a less symmetric form that carries more, which wasn't followed.", "r2SCAN": 14.0, "PBEsol": 14.0, "RPBE": 14.0}, {"member": "fcc Pt", "note": "r²SCAN gives the unstrained Pt moments of up to 0.41 μB, which lower it by 3 meV an atom. It isn't a ferromagnet, so that was taken as the functional's error, and its own atoms were given no moments. The peak in r²SCAN is under 1.5 GPa. The k-mesh can move a metal's stress by a few tenths of a GPa, so it is rough, and may be a ripple that hides a later peak. Pt's strength depends on the smearing. In a test of one shear in PBEsol, raising that from 0.2 to 0.35 eV raised the peak by 14%.", "r2SCAN": 4.7, "PBEsol": 5.7, "RPBE": 5.2}, {"member": "fcc Au", "note": "The peak in r²SCAN, PBEsol and RPBE is under 1.5 GPa. The k-mesh can move a metal's stress by a few tenths of a GPa, so it is rough, and may be a ripple that hides a later peak.", "r2SCAN": 5.9, "PBEsol": 6.1, "RPBE": 6.1}], "agreement": {"margin": 2.0, "all methods": {"on_each_member's_sign": {"agree": 9, "disagree": 0}, "on_each_pair's_order": {"agree": 29, "disagree": 0, "too_close_to_tell": 7}}, "PBEsol against r2SCAN": {"on_each_member's_sign": {"agree": 9, "disagree": 0}, "on_each_pair's_order": {"agree": 29, "disagree": 0, "too_close_to_tell": 7}, "mean_difference": 0.133, "mean_absolute_difference_as_percent_of_the_mean_size": 1.1, "mean_absolute_difference_in_changes_between_members_as_percent_of_their_mean_size": 4.1}, "RPBE against r2SCAN": {"on_each_member's_sign": {"agree": 9, "disagree": 0}, "on_each_pair's_order": {"agree": 29, "disagree": 0, "too_close_to_tell": 7}, "mean_difference": -0.0111, "mean_absolute_difference_as_percent_of_the_mean_size": 1.5, "mean_absolute_difference_in_changes_between_members_as_percent_of_their_mean_size": 5.6}}}]}